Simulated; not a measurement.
{"property": "capture of carriers at a defect's level", "host": "rutile SnO₂", "formula": "SnO2", "space_group": "P4_2/mnm", "defect": "an interstitial O", "symbol": "O_i", "level": "(+2/+1)", "method": "Every value is calculated by DFT, and not measured, in a plane-wave PAW program. The cell has 120 sites, on r²SCAN's lattice. Each charge's start came from a search of many sites, shapes and spins in r²SCAN and HSE06. HSE06 relaxed those starts. To find two states that a downhill path joins, one charge's structure is then given the other charge and relaxed. There is no spin–orbit coupling, dispersion term, vibrational entropy or narrowing of the gap by vibrations.", "no_result_in_HSE06": "When the lowest O_i(+2) was given an electron, a carrier stayed spread over the cell as it relaxed. When the lowest O_i(+1) was given a hole, it relaxed to a state 1.21 eV above the lowest O_i(+2). No two localised states with their level in the gap were obtained. So it has no curves, which doesn't show that the real defect lacks this level.", "run_times": ["HSE06 relaxation and search for lower electronic states in the DFT code, 4 runs (121 atoms): 19 to 65 s each on one H100."]}